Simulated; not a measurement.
{"series": "Pairs of C on a site of As with a defect on a site of B in zinc-blende BAs, at the charge 0", "what_changes": "the partner", "about": "These values are gathered from the members' own records, and the series may have further members that aren't given here. A pair of members is compared in the methods that have both. The methods disagree on it if two put it in opposite orders, each by more than any stated margin, and it's otherwise too close to tell if one is within that margin. Signs are counted likewise. A percentage is null where the mean size is within the margin. Agreement between methods doesn't show that they're right.", "quantities": [{"quantity": "the relaxation volume, in Å³", "methods_and_checks": ["Plane-wave PAW DFT, from supercells' stresses, with each method on its own lattice. Against measurements, and as a share of their mean size, HSE06 missed the volumes of 12 dopants in Si, Ge, GaAs and diamond by 20% on average, the pressure shifts of 16 levels in Si, Ge, GaAs and InP by 19%, and the traceless dipoles of 6 defects in Si and diamond by 26%, with every clear sign right. Most of those levels' shifts are largely the band's own. No other host was checked, and so no oxide or nitride."], "members": [{"member": "Be on a site of B", "HSE06": -9.7, "DD-r²SCAN": -9.6, "r²SCAN": -10.0}, {"member": "Si on a site of B", "HSE06": -4.9, "DD-r²SCAN": -4.7, "r²SCAN": -4.7}, {"member": "a vacancy of B", "HSE06": -12.5, "DD-r²SCAN": -12.3, "r²SCAN": -12.4}], "agreement": {"margin": 0.7, "all methods": {"on_each_member's_sign": {"agree": 3, "disagree": 0}, "on_each_pair's_order": {"agree": 3, "disagree": 0}}, "DD-r²SCAN against HSE06": {"on_each_member's_sign": {"agree": 3, "disagree": 0}, "on_each_pair's_order": {"agree": 3, "disagree": 0}, "mean_difference": 0.167, "mean_absolute_difference_as_percent_of_the_mean_size": 1.8, "mean_absolute_difference_in_changes_between_members_as_percent_of_their_mean_size": 1.3}, "r²SCAN against HSE06": {"on_each_member's_sign": {"agree": 3, "disagree": 0}, "on_each_pair's_order": {"agree": 3, "disagree": 0}, "mean_difference": 0.0, "mean_absolute_difference_as_percent_of_the_mean_size": 2.2, "mean_absolute_difference_in_changes_between_members_as_percent_of_their_mean_size": 6.6}}}]}